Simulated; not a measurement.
{"material": "Fm-3m CeO₂(111) on P6₃/mmc WSe₂(0001)", "family": "junctions of semiconductors and insulators", "design": {"substrate": "WSe2", "film": "CeO2", "fit": 1}, "method": "One abrupt interface between two stoichiometric slabs in vacuum, at 0 K, with the film strained to the substrate. Indices are on the axes of each space group's standard setting. Each crystal was relaxed beforehand in r²SCAN+rVV10 in VASP. The learned potential PET-MAD ranked its faces and endings, and with D3 chose the arrangement, and but for magnetic metals and some other magnets set the film's thinning and inner displacements and each slab's far face, which DFT holds as they are. r²SCAN+rVV10 in our DFT code (PAW, 480 eV, dipole correction) relaxed up to 6 Å on each side of the interface, and the same atoms of each slab alone, for up to three pairs of endings. The values are those of the pair with the highest work of separation less the cost of its two cuts, which is the potential's less what the bare slabs gain in DFT. Band edges are those of the unstrained bulk crystals in HSE06, plus any spin–orbit shift from r²SCAN in VASP, lined up by the atoms' potentials in each slab's middle, and followed to the interface along any field there.", "check_against_measurements": {"summary": "The valence offsets were compared with published measurements on 103 pairs, whatever face was measured, and the conduction offsets on 40, many of them derived from measured gaps. They were 0.91 and 0.93 eV off (root mean square). Half of the valence offsets were within 0.38 eV, but 19 missed by over 1 eV, and the worst by 3.9 eV. Sorted afterwards, those with a face that is said to be made neutral by a partly filled plane, or with a warning of a field, did no better than predicting no change, and those with a gap of over 6 eV were about 1.2 eV off. The work and the dipole are unchecked. About a fifth of the library was added after this comparison: most of its magnets, ordered alloys and semimetals, every crystal of over 24 atoms, and those with Pr, Nd or a noble gas.", "properties": {"valence offset": {"bar": "missed, with a mean error in a change of 0.92 eV, against a bar of 0.35 and 1.76 for predicting no change", "least_change_taken_as_resolved": "0.95 eV"}, "conduction offset": {"bar": "missed, with a mean error in a change of 0.70 eV, against a bar of 0.35 and 1.42 for predicting no change", "least_change_taken_as_resolved": "0.95 eV"}}}, "warnings": ["Nothing tests how far the two crystals would react in time, or whether this interface could be grown. Other faces, endings or oxygen contents can give very different values."], "substrate": {"formula": "WSe2", "space_group": "P6_3/mmc", "lattice_lengths_A": [3.299, 3.299, 13.083], "face": "(0001)", "cells_in_the_ending": 1, "outer_planes_before_relaxing": "Se, W at 1.7 Å", "on_the_relaxed_bare_face": "each element's outermost atom lies at a depth of 0.0 Å for Se and 1.7 Å for W", "hse06_gap_eV": 1.42, "r2scan_rvv10_gap_without_spin_orbit_coupling_eV": 1.12, "spin_orbit_coupling_included": true, "bare_ionisation_energy_eV": 5.12, "bare_electron_affinity_eV": 3.7}, "film": {"formula": "CeO2", "space_group": "Fm-3m", "lattice_lengths_A": [5.422, 5.422, 5.422], "face": "(111)", "cells_in_the_ending": 1, "outer_planes_before_relaxing": "O, Ce at 0.8 Å, O at 1.6 Å", "on_the_relaxed_bare_face": "each element's outermost atom lies at a depth of 0.0 Å for O and 0.8 Å for Ce", "note": "The lattice lengths are the unstrained crystal's, and the bare levels the strained film's.", "hse06_gap_eV": 3.48, "r2scan_rvv10_gap_without_spin_orbit_coupling_eV": 2.23, "spin_orbit_coupling_included": true, "bare_ionisation_energy_eV": 7.26, "bare_electron_affinity_eV": 3.78}, "fit": "3 cells of CeO₂(111) on 4 of WSe₂(0001), with [11-2] along [11-20], in 37.7 Å² and 102 atoms; the film is strained by −0.6% and −0.6% in the plane and +0.9% along its normal", "values": {"valence_offset_eV": -2.09, "conduction_offset_eV": -0.03, "work_of_separation_J_per_m2": 0.36, "shortest_distance_across_A": 3.05, "interface_dipole_eV": 0.05, "alignment": "between types I and II, as the two conduction edges are nearly level"}, "standard_errors": {}, "definitions": {"valence_offset_eV": "The film's valence edge less the substrate's.", "conduction_offset_eV": "The film's conduction edge less the substrate's.", "work_of_separation_J_per_m2": "The energy to part the interface into two relaxed slabs, with the film still strained.", "shortest_distance_across_A": "The shortest distance between an atom of the substrate and one of the film.", "interface_dipole_eV": "How far joining raises the film's levels against the substrate's, from where a common vacuum level puts them."}, "search": ["the learned potential PET-MAD, with D3's dispersion, relaxed 32 placings, and has a work of separation of 0.45 J/m² for this one", "WSe₂ ends, before relaxing and in one cell of its face, in Se, W at 1.7 Å", "CeO₂ ends, before relaxing and in one cell of its face, in O, Ce at 0.8 Å, O at 1.6 Å"], "other_endings": [], "bonding": "shortest distance across 3.05 Å (O–Se, the film's atom first); contacts within 1.17 times their covalent radii and 0.7 Å of both atoms' shortest: Ce–Se 2.7 per nm² at 3.78 Å", "structure": {"cell_A": [[6.599, 0.0, 0.0], [-3.299, 5.715, 0.0], [0.0, 0.0, 57.6]], "symbols": "Se W Se Se W Se Se W Se Se W Se Se W Se Se W Se Se W Se Se W Se Se W Se Se W Se Se W Se Se W Se Se W Se Se W Se Se W Se Se W Se O Ce O O Ce O O Ce O O Ce O O Ce O O Ce O O Ce O O Ce O O Ce O O Ce O O Ce O O Ce O O Ce O O Ce O O Ce O O Ce O O Ce O O Ce O", "substrate_atoms": 48, "positions_from_the_learned_potential_A": [[1.66, 0.95, 7.14], [0.0, 1.9, 8.81], [1.65, 0.95, 10.47], [-0.0, 1.9, 13.78], [1.65, 0.95, 15.45], [-0.0, 1.9, 17.12], [1.65, 0.95, 20.33], [-0.0, 1.9, 21.99], [1.65, 0.95, 23.66], [-0.03, 1.82, 26.98], [1.62, 0.87, 28.64], [-0.03, 1.82, 30.3], [0.01, 3.8, 7.14], [-1.65, 4.76, 8.81], [0.0, 3.8, 10.47], [-1.65, 4.76, 13.78], [-0.0, 3.81, 15.45], [-1.65, 4.76, 17.12], [-0.0, 3.81, 20.33], [-1.65, 4.76, 21.99], [-0.0, 3.81, 23.66], [-1.68, 4.69, 26.98], [-0.04, 3.72, 28.64], [-1.69, 4.69, 30.3], [4.96, 0.95, 7.14], [3.3, 1.9, 8.81], [4.95, 0.95, 10.47], [3.3, 1.9, 13.78], [4.95, 0.95, 15.45], [3.3, 1.9, 17.12], [4.95, 0.95, 20.33], [3.3, 1.9, 21.99], [4.95, 0.95, 23.66], [3.27, 1.82, 26.98], [4.92, 0.87, 28.64], [3.27, 1.83, 30.3], [3.31, 3.8, 7.14], [1.65, 4.76, 8.81], [3.3, 3.8, 10.47], [1.65, 4.76, 13.78], [3.3, 3.81, 15.45], [1.65, 4.76, 17.12], [3.3, 3.81, 20.33], [1.65, 4.76, 21.99], [3.3, 3.81, 23.66], [1.61, 4.68, 26.98], [3.27, 3.73, 28.63], [1.61, 4.67, 30.28], [0.95, 3.11, 50.46], [-1.25, 3.1, 49.69], [-0.14, 1.2, 48.88], [-1.25, 3.1, 47.35], [-0.15, 1.2, 46.54], [0.96, 3.1, 45.76], [-0.14, 1.2, 44.19], [0.96, 3.11, 43.4], [-1.24, 3.11, 42.6], [0.96, 3.1, 41.03], [-1.24, 3.11, 40.24], [-0.14, 1.2, 39.44], [-1.24, 3.11, 37.88], [-0.14, 1.2, 37.1], [0.96, 3.11, 36.3], [-0.14, 1.22, 34.78], [0.96, 3.09, 33.96], [-1.24, 3.08, 33.18], [-2.35, 5.01, 50.46], [2.05, 5.01, 49.69], [3.15, 3.1, 48.88], [2.05, 5.01, 47.35], [3.15, 3.11, 46.54], [-2.34, 5.01, 45.76], [3.16, 3.1, 44.19], [-2.34, 5.01, 43.4], [2.06, 5.01, 42.6], [-2.34, 5.01, 41.03], [2.06, 5.01, 40.24], [3.16, 3.11, 39.44], [2.06, 5.01, 37.89], [3.16, 3.11, 37.09], [-2.34, 5.01, 36.29], [3.16, 3.09, 34.76], [-2.34, 5.02, 33.95], [2.09, 5.04, 33.21], [4.25, 1.2, 50.46], [2.05, 1.2, 49.69], [-0.14, 5.01, 48.88], [2.05, 1.2, 47.35], [-0.15, 5.01, 46.54], [4.25, 1.2, 45.76], [-0.14, 5.01, 44.19], [4.26, 1.2, 43.4], [2.06, 1.2, 42.6], [4.26, 1.2, 41.03], [2.06, 1.2, 40.24], [-0.14, 5.01, 39.44], [2.06, 1.2, 37.88], [-0.14, 5.01, 37.09], [4.26, 1.2, 36.3], [-0.14, 5.01, 34.75], [4.27, 1.21, 33.96], [2.02, 1.2, 33.18]], "relaxed_positions_A": [[1.66, 0.95, 7.14], [0.0, 1.9, 8.81], [1.65, 0.95, 10.47], [0.0, 1.9, 13.78], [1.65, 0.95, 15.45], [0.0, 1.9, 17.12], [1.65, 0.95, 20.33], [0.0, 1.9, 21.99], [1.65, 0.95, 23.66], [-0.02, 1.86, 26.91], [1.64, 0.91, 28.58], [-0.01, 1.86, 30.24], [0.01, 3.8, 7.14], [-1.65, 4.76, 8.81], [0.0, 3.8, 10.47], [-1.65, 4.76, 13.78], [0.0, 3.81, 15.45], [-1.65, 4.76, 17.12], [0.0, 3.81, 20.33], [-1.65, 4.76, 21.99], [0.0, 3.81, 23.66], [-1.67, 4.72, 26.91], [-0.03, 3.76, 28.57], [-1.67, 4.72, 30.24], [4.96, 0.95, 7.14], [3.3, 1.9, 8.81], [4.95, 0.95, 10.47], [3.3, 1.9, 13.78], [4.95, 0.95, 15.45], [3.3, 1.9, 17.12], [4.95, 0.95, 20.33], [3.3, 1.9, 21.99], [4.95, 0.95, 23.66], [3.29, 1.86, 26.91], [4.93, 0.9, 28.57], [3.29, 1.86, 30.24], [3.31, 3.8, 7.14], [1.65, 4.76, 8.81], [3.3, 3.8, 10.47], [1.65, 4.76, 13.78], [3.3, 3.81, 15.45], [1.65, 4.76, 17.12], [3.3, 3.81, 20.33], [1.65, 4.76, 21.99], [3.3, 3.81, 23.66], [1.63, 4.71, 26.9], [3.28, 3.76, 28.57], [1.62, 4.71, 30.22], [0.96, 3.12, 50.47], [-1.24, 3.11, 49.7], [-0.14, 1.21, 48.9], [-1.24, 3.11, 47.36], [-0.14, 1.21, 46.56], [0.96, 3.11, 45.77], [-0.13, 1.21, 44.2], [0.97, 3.12, 43.41], [-1.23, 3.12, 42.62], [0.97, 3.12, 41.05], [-1.23, 3.12, 40.25], [-0.13, 1.21, 39.46], [-1.23, 3.12, 37.89], [-0.13, 1.21, 37.1], [0.97, 3.12, 36.29], [-0.13, 1.22, 34.77], [0.96, 3.11, 33.97], [-1.23, 3.11, 33.19], [-2.34, 5.02, 50.47], [2.06, 5.02, 49.7], [3.16, 3.12, 48.9], [2.06, 5.02, 47.36], [3.16, 3.12, 46.56], [-2.33, 5.02, 45.77], [3.16, 3.12, 44.2], [-2.33, 5.02, 43.41], [2.07, 5.02, 42.62], [-2.33, 5.02, 41.05], [2.07, 5.02, 40.25], [3.17, 3.12, 39.46], [2.07, 5.02, 37.89], [3.17, 3.12, 37.1], [-2.33, 5.02, 36.29], [3.17, 3.11, 34.76], [-2.33, 5.03, 33.96], [2.09, 5.04, 33.22], [4.26, 1.21, 50.47], [2.06, 1.21, 49.7], [-0.14, 5.02, 48.9], [2.06, 1.21, 47.36], [-0.14, 5.02, 46.56], [4.26, 1.21, 45.77], [-0.13, 5.02, 44.2], [4.26, 1.21, 43.41], [2.07, 1.21, 42.62], [4.26, 1.21, 41.05], [2.07, 1.21, 40.25], [-0.13, 5.02, 39.46], [2.07, 1.21, 37.89], [-0.13, 5.02, 37.09], [4.26, 1.21, 36.29], [-0.13, 5.02, 34.76], [4.27, 1.22, 33.97], [2.05, 1.21, 33.2]], "largest_force_eV_per_A": 0.009}, "run_times": ["structure search with the learned potential PET-MAD and D3 (102 atoms): 96 s on 16 vCPUs (Intel Xeon).", "r²SCAN+rVV10 potentials and edges of a bulk crystal in our DFT code (6 atoms): 6 s on 16 vCPUs (AMD EPYC).", "HSE06 band edges of a bulk crystal in our DFT code (6 atoms): 15 s on 16 vCPUs (AMD EPYC).", "r²SCAN+rVV10 potentials and edges of a bulk crystal in our DFT code (3 atoms): 14 s on 16 vCPUs (AMD EPYC).", "HSE06 band edges of a bulk crystal in our DFT code (3 atoms): 74 s on 16 vCPUs (AMD EPYC).", "r²SCAN+rVV10 relaxation of a slab in our DFT code, 3 runs (54 to 102 atoms): 270 to 6,704 s each on 16 vCPUs (AMD EPYC).", "r²SCAN+rVV10 single point of a slab in our DFT code, 2 runs (54 to 102 atoms): 145 to 2,961 s each on 16 vCPUs (AMD EPYC).", "r²SCAN+rVV10 relaxation of a slab in our DFT code (48 atoms): 63 s on 16 vCPUs (AMD EPYC).", "r²SCAN+rVV10 single point of a slab in our DFT code (48 atoms): 60 s on 16 vCPUs (Intel Xeon)."]}